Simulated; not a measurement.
{"title": "Hf dissolved in Ti₂AlC", "series": ["Guests in Ti₂AlC, on the Al site", "Guests in Ti₂AlC, on the Ti site", "Hf in conducting carbides, on a metal's site"], "method": "Plane-wave PAW DFT in our DFT code, in a neutral periodic cell of the ideal crystal, of fixed size, at 0 K, with no zero-point energy or spin–orbit coupling. The learned potential PET-OMat-S 1.0 proposed starting structures, and gives none of the values. r²SCAN relaxed them with quicker settings: a 2×2×2 k-mesh, a smearing of 0.2 eV, coarser grids, larger cores for a host's late metals, and plane waves that fade out around 390 eV. r²SCAN's energies are single points at those structures, on a 6×6×5 mesh (interpolated from a coarser one) with that cutoff at 390 eV and a search for lower electronic and magnetic states, and are extrapolated from a smearing of 0.1 eV to none. PBEsol, RPBE and optB86b-vdW gave single points on the coarse mesh, with spin only where r²SCAN has moments and with those structures stretched to each one's own lattice, and take r²SCAN's correction for the mesh.", "definitions": "A solution energy is that of putting one guest atom in the crystal, and is positive where that costs energy. The guest comes from hexagonal close-packed Hf. A removed host atom joins its own pure element (hexagonal close-packed Ti; face-centred cubic Al; diamond), so energies for different sites aren't for one equilibrium. A relaxation volume is by how much the defect would swell the crystal at a fixed shape (which the bulk modulus also assumes), from the cell's pressure. The strain energy is roughly what that swelling would take off the solution energy, and hasn't been taken off.", "known_errors": "These solution energies haven't been checked against measurements. In tests, a final mesh 1.6 times as dense moved 9 solution energies by 0.03 eV on average (0.9% of their size, and 0.06 eV at most). Cells of twice the size moved 15 solution energies by 0.05 eV on average (1.4% of their size, and 0.19 eV at most). VASP in our DFT code's place moved 9 solution energies by 0.01 eV on average (0.3% of their size, and 0.03 eV at most).", "host": {"name": "Ti₂AlC", "structure": "layered MAX phase", "space_group": "P6_3/mmc (194)", "r²SCAN lattice constants, Å": [3.055, 3.055, 13.717], "r²SCAN bulk modulus, GPa": 147, "supercell": "128 sites, at least 12.22 Å from their images", "formation energy, eV per atom": {"r²SCAN": -0.83, "PBEsol": -0.77, "RPBE": -0.74, "optB86b-vdW": -0.77}, "r²SCAN mean Bader charges, e": {"Ti": 1.45, "Al": -0.82, "C": -2.07}}, "sites": {"on the Ti site": {"solution energy, eV": {"against pure Ti": {"r²SCAN": 0.28, "PBEsol": 0.28, "RPBE": 0.26, "optB86b-vdW": 0.27}}, "agreement": "r²SCAN, PBEsol, RPBE and optB86b-vdW put it from 0.26 to 0.28 eV, a spread of 7% of r²SCAN's value.", "in r²SCAN": {"guest's nearest atoms' distances, Å": {"C": [2.2, 2.2, 2.2]}, "guest's Bader charge, e": 1.51, "guest's Bader volume, Å³": 13.7, "guest's moment, μB": 0.0, "relaxation volume, Å³": 5.9, "those distances in the perfect crystal, Å": {"C": [2.1, 2.1, 2.1]}, "guest's distance from the site, Å": 0.12, "largest move of a host atom, Å": 0.12, "strain energy of the fixed cell, eV": 0.01, "atoms around the guest (x y z from it, Å)": "C 0.00 1.79 1.28; C -1.55 -0.90 1.28; C 1.55 -0.90 1.28; Al -1.62 0.94 -2.21; Al 1.62 0.94 -2.21; Al 0.00 -1.88 -2.21; Ti -1.53 0.88 2.41; Ti 1.53 0.88 2.41; Ti 0.00 -1.77 2.41; Ti -1.54 2.66 0.12; Ti -3.07 0.00 0.12; Ti 1.54 2.66 0.12; Ti -1.54 -2.66 0.12; Ti 1.54 -2.66 0.12; Ti 3.08 0.00 0.12"}}, "on the Al site": {"solution energy, eV": {"against pure Al": {"r²SCAN": 1.36, "PBEsol": 1.29, "RPBE": 1.34, "optB86b-vdW": 1.32}}, "agreement": "r²SCAN, PBEsol, RPBE and optB86b-vdW put it from 1.29 to 1.36 eV, a spread of 5% of r²SCAN's value.", "in r²SCAN": {"guest's nearest atoms' distances, Å": {"Ti": [2.92, 2.92, 2.92, 2.92, 2.92, 2.92], "Al": [3.06, 3.06, 3.07, 3.07, 3.08, 3.08]}, "guest's Bader charge, e": -0.01, "guest's Bader volume, Å³": 22.6, "guest's moment, μB": 0.29, "relaxation volume, Å³": 3.7, "those distances in the perfect crystal, Å": {"Ti": [2.89, 2.89, 2.89, 2.89, 2.89, 2.89], "Al": [3.05, 3.05, 3.05, 3.05, 3.05, 3.05]}, "guest's distance from the site, Å": 0.01, "largest move of a host atom, Å": 0.05, "strain energy of the fixed cell, eV": 0.0, "atoms around the guest (x y z from it, Å)": "Ti 0.00 1.76 -2.32; Ti 0.00 1.76 2.32; Ti -1.54 -0.90 -2.32; Ti 1.54 -0.90 -2.32; Ti -1.54 -0.90 2.32; Ti 1.54 -0.90 2.32; Al 1.50 2.67 0.00; Al -1.50 2.67 0.00; Al 3.07 -0.05 0.00; Al -3.07 -0.05 0.00; Al -1.57 -2.65 0.00; Al 1.57 -2.65 0.00"}}}, "run_times": ["r²SCAN relaxation of the perfect supercell, in our DFT code (128 atoms): 74 s on 16 vCPUs (AMD EPYC).", "r²SCAN single points at the full cutoff, on the fine mesh with a search for lower electronic states, and on the coarse mesh, in our DFT code (128 atoms): 352 s on 32 vCPUs (AMD EPYC).", "single points in PBEsol, RPBE, optB86b-vdW, in our DFT code (128 atoms): 175 s on 8 vCPUs (AMD EPYC).", "relaxations of a reference crystal or molecule in each functional, in our DFT code, 10 runs (1 to 8 atoms): 4 to 49 s each on 8 vCPUs (AMD EPYC, Intel Xeon).", "a search for single sites' forms with the learned potential PET-OMat-S 1.0, which only proposes structures, 2 runs (128 atoms): 56 to 95 s each on 4 vCPUs (AMD EPYC, Intel Xeon).", "r²SCAN relaxations of one site, in our DFT code, 2 runs (128 atoms): 93 to 120 s each on 8 vCPUs (AMD EPYC 9755).", "r²SCAN single points at the full cutoff, on the fine mesh with a search for lower electronic states, and on the coarse mesh, in our DFT code, 2 runs (128 atoms): 40 to 45 s each on one H100.", "single points in PBEsol, RPBE, optB86b-vdW, in our DFT code, 2 runs (128 atoms): 11 to 26 s each on one H100."]}